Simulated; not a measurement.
{"reaction": "SiHBr3 + BH3 → SiH2Br2 + BH2Br", "what": "Exchange of ligands in the gas: Br on Si changes places with H on the B of BH3.", "about": "One reaction of two uncharged molecules in the gas. The first is a precursor for atomic layer or chemical vapour deposition, a fragment of one or the product of its earlier exchanges, and the other a co-reactant, etchant, by-product or radical that it may meet. Such reactions run where doses overlap, and are only analogues of those on a surface. The reaction was listed by rule, so the same pair may react faster in another way, and its molecules may never have been made. Each is taken as a monomer, though some, such as BH3 and many of Al's, dimerise. Formulas show which atoms are joined, and no multiple bonds.", "method": {"program": "PySCF 2.15.1, in Gaussian basis sets with density fitting. Elements beyond Kr have scalar-relativistic core potentials, and lighter ones no relativity.", "search": "The learned potential OrbMol-v2 searched each molecule's shapes, conformers and spins. It sought the path from random guesses with the bonds half made, and by drawing the free molecules together, and followed each saddle down on both sides. Isomers of one complex are taken to interconvert freely.", "structures": "The lowest few forms of each molecule and the lowest path's saddles were relaxed in ωB97X-D3(BJ), in def2-TZVP with def2-SVP on C and H. So were that path's intermediates, and the reactants' complex and the deepest one where the potential binds them by over 34 kJ/mol, in one whole spin. That functional also gave the harmonic vibrations (by finite differences), the dipoles, the Mayer bond orders and the Hirshfeld charges, whose free atoms are spherical, spin-restricted Hartree–Fock ones.", "energies": "Single points on those structures in def2-TZVPD, with no counterpoise correction. ωB97M-V is the main method, and each molecule has the spin that is lowest in it. Open shells are unrestricted, and so is a singlet saddle, pair's complex or molecule with a partly filled d shell, where ωB97X-D3(BJ) finds that lower. Those states were tested for stability only in that functional, from which the others start. The d⁰ molecules of Cr, Ru and Os were tested too, unless a doubt says otherwise, but are taken as open shells only where all four functionals prefer that by 8 kJ/mol or more, since exact exchange favours it. Other singlet molecules are restricted and untested. r²SCAN has no exact exchange, and usually puts barriers too low. Spin–orbit coupling is left out, but for the levels of free O, OH and halogen atoms, which are from separate first-order PBE0 runs in our DFT code.", "CCSD(T)": "On restricted Hartree–Fock orbitals with a frozen core, in def2-TZVPP, plus MP2's change on going to def2-QZVPP. It isn't extrapolated to a complete basis. Transition metals' outer s and p shells, and the d shells of Ga to Br and In to I, are correlated in these valence bases with no counterpoise correction, which overbinds their saddles and complexes (by up to 26 kJ/mol, or 39%, in a few tests in MP2).", "thermal_terms": "Ideal gases at 1 bar, of rigid rotors with unscaled harmonic vibrations, each in one conformer. The entropy of modes under about 100 cm⁻¹ is damped by Grimme's formula. All the methods share these terms.", "rates": "Transition-state theory from the free reactants over each saddle, with Eckart's tunnelling. That is in series with their meeting, as hard spheres 5 Å across, and with the products' parting, by detailed balance with such a meeting (or for a single product, with its falling apart at kT/h). They're forward rates, in the limit of high pressure, with any complex in a steady state. An error of 10 kJ/mol changes one eightfold at 300 °C. The shared entropies' error can be tenfold too, and isn't in the spread."}, "known_errors": ["Against measurements on small molecules, ωB97M-V missed three of our five marks. Its reaction enthalpies are off by 7 kJ/mol on average (8%) in 27 cases with no transition metal, which passed, and by 20 (24%) in 14 with one, which missed. Its 16 rates of abstraction are off threefold on average, which passed. Its 12 other rates are off twentyfold, and their changes between like cases by 106%, which missed. The worst are its only two of transition metals: Ti(NMe2)4 with NH3 is ten million times too slow, for no known reason, and Fe(CO)4 with H2, which changes spin, 20,000 times too fast. Its 20 activation energies are off by 7 kJ/mol (42%), which missed. In that order CCSD(T), which lacks that Ti case, is off by 6%, 16%, elevenfold, eightfold and 21%. Four more cases have no calculated rate. Nearly all the rates are of silanes and germanes, and none is of Mo, W, Ru, Rh or Ir, nor of an exchange between centres, a silylation, an addition to an oxo or a transfer of O.", "In 47 random cases with a rate, most of them small, a separate search from other random starts gave one over ten times higher in 1 (2%), by 300,000 times, and over ten times lower in 2.", "DFT refines only the potential's lowest saddle for a stage, unless that fails. "], "molecules": {"SiHBr3": {"spin": "singlet", "reacting_bonds": ["Si–Br 2.19 Å, order 1.22"], "charges_e": ["Si +0.28"], "dipole_D": 0.7, "symmetry_number": 3}, "BH3": {"spin": "singlet", "reacting_bonds": ["B–H 1.20 Å, order 0.98"], "charges_e": ["B +0.18"], "dipole_D": 0.0, "symmetry_number": 6}, "SiH2Br2": {"spin": "singlet", "reacting_bonds": ["Si–H 1.47 Å, order 0.95"], "charges_e": ["Si +0.30"], "dipole_D": 1.16, "symmetry_number": 2}, "BH2Br": {"spin": "singlet", "reacting_bonds": ["B–Br 1.89 Å, order 1.34"], "charges_e": ["B +0.15"], "dipole_D": 0.66, "symmetry_number": 2}}, "reaction_enthalpy_at_298_K_kJ_mol": {"ωB97M-V": -2.3, "PW6B95-D3(BJ)": -5.0, "PBE0-D3(BJ)": -5.8, "r²SCAN-D4": -6.1, "CCSD(T)": -5.2, "range": "3.8 kJ/mol, of values near zero", "signs": "agree"}, "of_which_zero_point_kJ_mol": 3.7, "reaction_entropy_at_298_K_J_mol_K": 19.9, "ωB97M-V_reaction_free_energy_at_1_bar_kJ_mol": {"100 °C": -9.8, "200 °C": -11.9, "300 °C": -14.0, "400 °C": -16.1}, "paths": [{"whole_spin": "singlet", "tries": 192, "path": "The lowest found. A lower one may exist.", "stages": [{"saddle_between": "the reactants' complex and the products' complex, by descents in DFT", "imaginary_mode_cm-1": "183i", "enthalpy_over_the_free_reactants_at_298_K_kJ_mol": {"ωB97M-V": 47.4, "PW6B95-D3(BJ)": 31.6, "PBE0-D3(BJ)": 25.0, "r²SCAN-D4": 31.6, "CCSD(T)": 54.7, "range": "29.7 kJ/mol, 78% of their mean size", "signs": "agree"}, "of_which_zero_point_kJ_mol": 13.3, "entropy_at_298_K_J_mol_K": -146.7, "parting": ["Si–Br 2.42 Å, order 0.72", "B–H 1.24 Å, order 0.63"], "forming": ["Si–H 1.85 Å, order 0.31", "B–Br 2.11 Å, order 0.76"], "other_bonds_between_the_two": ["Si–B 2.28 Å, order 0.30"], "charge_on_the_first_reactants_atoms_e": 0.12, "structure_Å": "Br 0.00 0.00 0.00; Si -1.33 -1.65 0.67; H -0.73 -1.92 1.98; Br -1.03 -3.42 -0.60; Br -3.27 -0.72 -0.44; B -3.42 -1.42 1.55; H -2.85 -0.59 2.22; H -4.55 -1.70 1.81; H -2.79 -2.48 1.44"}]}], "rates": {"°C": [100, 200, 300, 400], "log10_rate_constant_cm3_per_molecule_and_s": {"ωB97M-V": [-20.7, -19.2, -18.1, -17.3], "PW6B95-D3(BJ)": [-18.5, -17.4, -16.7, -16.1], "PBE0-D3(BJ)": [-17.6, -16.7, -16.1, -15.6], "r²SCAN-D4": [-18.5, -17.4, -16.7, -16.1], "CCSD(T)": [-21.7, -20.0, -18.8, -17.9], "range": [4.1, 3.3, 2.7, 2.3]}, "ωB97M-V_log10_chance_per_collision": [-11.5, -10.0, -9.0, -8.3], "ωB97M-V_limited_at_300_°C_by": "a saddle", "ωB97M-V_tunnelling_factor_at_the_highest_saddle": [1.0, 1.0, 1.0, 1.0]}, "run_times": ["search over shapes, conformers and spins, with the learned potential OrbMol-v2, 4 runs (4 to 5 atoms): 11 to 17 s each on 4 vCPUs (AMD EPYC, Intel Xeon).", "ωB97X-D3(BJ) relaxations and vibrations, and single points in four functionals, in PySCF (5 atoms): 151 s on 8 vCPUs (Intel Xeon).", "ωB97X-D3(BJ) relaxations and vibrations, and single points in four functionals, in PySCF, 3 runs (4 to 5 atoms): 14 to 232 s each on 4 vCPUs (AMD EPYC, Intel Xeon).", "search for a reaction's path, with the learned potential OrbMol-v2, 2 runs (9 atoms): 144 to 269 s each on 16 vCPUs (AMD EPYC).", "ωB97X-D3(BJ) saddle search and vibrations, and single points in four functionals, in PySCF (9 atoms): 1,222 s on 8 vCPUs (AMD EPYC).", "CCSD(T) in a triple-zeta basis, and MP2 in that and a quadruple-zeta one, in PySCF (9 atoms): 568 s on 16 vCPUs (AMD EPYC).", "CCSD(T) in a triple-zeta basis, and MP2 in that and a quadruple-zeta one, in PySCF, 2 runs (5 atoms): 115 to 291 s each on 8 vCPUs (AMD EPYC).", "CCSD(T) in a triple-zeta basis, and MP2 in that and a quadruple-zeta one, in PySCF, 2 runs (4 atoms): 5 to 48 s each on 4 vCPUs (AMD EPYC)."]}